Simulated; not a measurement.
{"material": "amorphous Si₈₆Ta₁₄ oxynitride with 22% N", "family": "silicate, aluminate and oxynitride glasses", "design": {"Al": 0, "Mg": 0, "Sr": 0, "La": 0, "Y": 0, "Sc": 0, "Ta": 14, "Ti": 0, "nitrogen": 22}, "nominal_atomic_percent": {"Si": 30.02, "Ta": 4.89, "O": 50.77, "N": 14.32}, "method": "One small cell of this glass, which a learned potential quenched from the melt. r²SCAN in the DFT code relaxed the atoms without spin, in a cell whose volume the potential had set, and HSE06 was run on the result. A gap lies between a cell's highest filled and lowest empty levels at Γ, so tail and defect states count. The formation energy is from the elements' crystals and O₂ and N₂ molecules, with no correction. The quench is many orders of magnitude faster than any real melt's, and the glass has no hydrogen or pores, so a deposited film may be denser or lighter. This composition may crystallise, unmix or lose nitrogen when it is really melted.", "check_against_measurements": "None of these values has been checked against measurements.", "atoms_in_the_cell": {"N": 12, "O": 42, "Si": 25, "Ta": 4}, "shows_crystalline_order": false, "formation_energy_ev_per_atom": -2.405, "r2scan_gap_ev": 1.913, "hse06_gap_ev": 2.908, "relaxation": {"converged": true, "steps": 12, "energy_change_ev": -0.228, "largest_force_left_ev_per_angstrom": 0.029}, "structure_from_the_learned_potential": {"cubic_cell_side_angstrom": 10.564, "positions_angstrom": {"N": [[2.203, 0.913, 6.554], [6.238, 7.993, 2.747], [10.533, 1.253, 1.319], [5.056, 3.701, 8.713], [6.971, 2.235, 8.273], [2.187, 1.034, 2.294], [1.972, 9.693, 4.411], [8.715, 7.087, 9.381], [5.6, 6.178, 9.766], [9.727, 5.979, 2.209], [4.64, 5.547, 2.448], [0.37, 3.434, 3.03]], "O": [[1.034, 3.998, 8.459], [5.437, 8.885, 0.574], [9.452, 2.871, 7.212], [2.2, 5.209, 3.752], [3.119, 4.658, 10.147], [1.228, 7.746, 2.744], [8.397, 6.607, 4.742], [4.38, 5.303, 5.247], [3.942, 9.493, 2.565], [4.366, 0.911, 8.331], [9.084, 3.538, 1.066], [5.994, 3.126, 1.666], [3.343, 7.366, 0.016], [2.993, 8.778, 8.24], [4.408, 2.742, 6.274], [7.184, 6.374, 0.921], [5.575, 3.393, 4.103], [7.818, 1.317, 0.89], [2.428, 2.784, 4.603], [1.05, 7.126, 9.007], [0.669, 4.213, 5.755], [0.079, 9.921, 6.353], [10.226, 9.27, 8.829], [9.471, 1.847, 9.53], [1.927, 2.442, 10.381], [0.732, 7.382, 5.31], [7.206, 5.051, 3.125], [3.438, 6.183, 8.218], [0.741, 4.686, 0.515], [9.14, 8.331, 2.74], [5.992, 0.392, 2.296], [2.003, 0.055, 10.05], [0.266, 1.123, 4.351], [8.57, 0.352, 7.527], [8.723, 8.364, 6.828], [6.514, 4.364, 6.505], [0.058, 8.141, 0.559], [3.976, 0.793, 4.459], [7.645, 4.77, 8.965], [5.375, 1.435, 10.485], [3.297, 7.394, 4.26], [9.706, 5.487, 7.232]], "Si": [[9.513, 9.643, 7.454], [4.326, 5.16, 9.165], [9.218, 2.0, 0.556], [1.076, 0.157, 5.408], [1.669, 3.983, 9.986], [3.687, 5.868, 3.871], [8.609, 1.831, 8.158], [10.384, 7.531, 2.015], [3.053, 10.555, 3.358], [2.66, 7.354, 9.076], [10.541, 4.075, 7.224], [1.372, 3.962, 4.311], [5.518, 9.408, 2.14], [1.808, 8.024, 4.209], [10.184, 7.793, 9.605], [6.641, 3.905, 8.061], [5.409, 2.024, 8.986], [7.434, 6.17, 9.835], [5.24, 3.971, 5.56], [10.253, 4.459, 1.756], [1.58, 1.108, 0.678], [6.285, 1.593, 1.246], [0.633, 1.718, 2.862], [5.841, 4.299, 2.769], [3.321, 1.819, 5.53]], "Ta": [[2.747, 0.051, 8.3], [9.603, 6.916, 6.044], [7.831, 6.852, 2.812], [5.082, 7.009, 0.907]]}}, "structure_relaxed_by_dft": {"cubic_cell_side_angstrom": 10.564, "positions_angstrom": {"N": [[2.266, 0.914, 6.527], [6.256, 8.045, 2.792], [10.504, 1.245, 1.324], [5.046, 3.729, 8.689], [6.969, 2.254, 8.308], [2.163, 0.99, 2.273], [1.969, 9.669, 4.403], [8.692, 7.12, 9.46], [5.586, 6.17, 9.772], [9.719, 5.965, 2.191], [4.66, 5.567, 2.482], [0.407, 3.409, 3.012]], "O": [[1.018, 3.982, 8.451], [5.441, 8.883, 0.576], [9.43, 2.881, 7.218], [2.192, 5.226, 3.787], [3.094, 4.647, 10.135], [1.26, 7.698, 2.744], [8.376, 6.599, 4.768], [4.373, 5.256, 5.272], [3.936, 9.456, 2.545], [4.368, 0.911, 8.334], [9.044, 3.508, 1.12], [6.021, 3.165, 1.638], [3.33, 7.336, 10.553], [2.982, 8.781, 8.219], [4.479, 2.699, 6.244], [7.113, 6.458, 0.935], [5.627, 3.393, 4.09], [7.776, 1.287, 0.834], [2.487, 2.804, 4.583], [1.029, 7.153, 8.991], [0.671, 4.156, 5.751], [0.186, 9.963, 6.47], [10.18, 9.3, 8.887], [9.465, 1.877, 9.54], [1.933, 2.409, 10.354], [0.717, 7.391, 5.298], [7.266, 5.047, 3.094], [3.416, 6.186, 8.19], [0.7, 4.634, 0.495], [9.15, 8.316, 2.724], [5.938, 0.431, 2.286], [1.941, 0.04, 9.998], [0.299, 1.116, 4.374], [8.579, 0.371, 7.52], [8.783, 8.402, 6.796], [6.533, 4.365, 6.509], [0.101, 8.142, 0.576], [3.976, 0.791, 4.401], [7.634, 4.771, 9.006], [5.327, 1.471, 10.489], [3.317, 7.381, 4.302], [9.727, 5.496, 7.206]], "Si": [[9.53, 9.665, 7.482], [4.291, 5.176, 9.167], [9.181, 1.995, 0.569], [1.113, 0.148, 5.42], [1.649, 3.956, 9.975], [3.699, 5.855, 3.902], [8.603, 1.841, 8.171], [10.395, 7.501, 2.023], [3.048, 10.523, 3.332], [2.639, 7.34, 9.06], [10.532, 4.078, 7.213], [1.386, 3.948, 4.309], [5.524, 9.427, 2.133], [1.822, 7.996, 4.207], [10.158, 7.813, 9.645], [6.647, 3.924, 8.071], [5.397, 2.059, 8.996], [7.412, 6.187, 9.849], [5.28, 3.952, 5.55], [10.233, 4.44, 1.756], [1.536, 1.086, 0.655], [6.263, 1.623, 1.242], [0.627, 1.696, 2.859], [5.88, 4.321, 2.767], [3.367, 1.816, 5.493]], "Ta": [[2.757, 0.042, 8.292], [9.605, 6.926, 6.014], [7.812, 6.887, 2.819], [5.07, 7.022, 0.916]]}}, "run_times": ["a learned potential's quench at 7 K/ps in LAMMPS, 4 melts to a run, 4 runs (398 to 404 atoms): 4,102 to 4,145 s each on 4 vCPUs (AMD EPYC).", "a learned potential's quench of 6 small cells in LAMMPS (83 atoms): 204 s on 4 vCPUs (AMD EPYC).", "r²SCAN relaxation, 6 runs (83 atoms): 41 to 138 s each on 16 vCPUs (Intel Xeon).", "r²SCAN single point, 6 runs (83 atoms): 7 to 20 s each on 16 vCPUs (Intel Xeon).", "HSE06 single point, 6 runs (83 atoms): 26 to 42 s each on 16 vCPUs (Intel Xeon)."]}